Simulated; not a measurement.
{"material": "R-3 YI₃(0001) on P6₃/mmc BN(0001)", "family": "junctions of semiconductors and insulators", "design": {"substrate": "BN", "film": "YI3", "fit": 1}, "method": "One abrupt interface between two stoichiometric slabs in vacuum, at 0 K, with the film strained to the substrate. Indices are on the axes of each space group's standard setting. Each crystal was relaxed beforehand in r²SCAN+rVV10 in VASP. The learned potential PET-MAD ranked its faces and endings, and with D3 chose the arrangement, and but for magnetic metals and some other magnets set the film's thinning and inner displacements and each slab's far face, which DFT holds as they are. r²SCAN+rVV10 in our DFT code (PAW, 480 eV, dipole correction) relaxed up to 6 Å on each side of the interface, and the same atoms of each slab alone, for up to three pairs of endings. The values are those of the pair with the highest work of separation less the cost of its two cuts, which is the potential's less what the bare slabs gain in DFT. Band edges are those of the unstrained bulk crystals in HSE06, plus any spin–orbit shift from r²SCAN in VASP, lined up by the atoms' potentials in each slab's middle, and followed to the interface along any field there.", "check_against_measurements": {"summary": "The valence offsets were compared with published measurements on 103 pairs, whatever face was measured, and the conduction offsets on 40, many of them derived from measured gaps. They were 0.91 and 0.93 eV off (root mean square). Half of the valence offsets were within 0.38 eV, but 19 missed by over 1 eV, and the worst by 3.9 eV. Sorted afterwards, those with a face that is said to be made neutral by a partly filled plane, or with a warning of a field, did no better than predicting no change, and those with a gap of over 6 eV were about 1.2 eV off. The work and the dipole are unchecked. About a fifth of the library was added after this comparison: most of its magnets, ordered alloys and semimetals, every crystal of over 24 atoms, and those with Pr, Nd or a noble gas.", "properties": {"valence offset": {"bar": "missed, with a mean error in a change of 0.92 eV, against a bar of 0.35 and 1.76 for predicting no change", "least_change_taken_as_resolved": "0.95 eV"}, "conduction offset": {"bar": "missed, with a mean error in a change of 0.70 eV, against a bar of 0.35 and 1.42 for predicting no change", "least_change_taken_as_resolved": "0.95 eV"}}}, "known_limit": "Our DFT code often warns that a k-mesh, which is shifted off Γ, lacks the crystal's symmetry. For 107 bulk crystals with that warning, the HSE06 gaps were within 0.1 eV of VASP's. Its effect on the slabs is untested.", "warnings": ["Nothing tests how far the two crystals would react in time, or whether this interface could be grown. Other faces, endings or oxygen contents can give very different values."], "substrate": {"formula": "BN", "space_group": "P6_3/mmc", "lattice_lengths_A": [2.502, 2.502, 6.471], "face": "(0001)", "cells_in_the_ending": 1, "outer_planes_before_relaxing": "BN, BN at 3.2 Å", "on_the_relaxed_bare_face": "each element's outermost atom lies at a depth of 0.0 Å for B and 0.0 Å for N", "hse06_gap_eV": 5.52, "r2scan_rvv10_gap_without_spin_orbit_coupling_eV": 4.72, "spin_orbit_coupling_included": false, "bare_ionisation_energy_eV": 6.59, "bare_electron_affinity_eV": 1.07}, "film": {"formula": "YI3", "space_group": "R-3", "lattice_lengths_A": [7.508, 7.508, 20.867], "face": "(0001)", "cells_in_the_ending": 1, "outer_planes_before_relaxing": "I₃, Y₂ at 1.8 Å", "on_the_relaxed_bare_face": "each element's outermost atom lies at a depth of 0.0 Å for I and 1.8 Å for Y", "note": "The lattice lengths are the unstrained crystal's, and the bare levels the strained film's.", "hse06_gap_eV": 3.38, "r2scan_rvv10_gap_without_spin_orbit_coupling_eV": 3.11, "spin_orbit_coupling_included": true, "bare_ionisation_energy_eV": 6.67, "bare_electron_affinity_eV": 3.29}, "fit": "1 cell of YI₃(0001) on 9 of BN(0001), with [11-20] along [11-20], in 48.8 Å² and 132 atoms; the film is strained by +0.0% and +0.0% in the plane and +0.3% along its normal", "values": {"valence_offset_eV": 0.05, "conduction_offset_eV": -2.09, "work_of_separation_J_per_m2": 0.24, "shortest_distance_across_A": 3.81, "interface_dipole_eV": 0.13, "alignment": "between types I and II, as the two valence edges are nearly level"}, "standard_errors": {}, "definitions": {"valence_offset_eV": "The film's valence edge less the substrate's.", "conduction_offset_eV": "The film's conduction edge less the substrate's.", "work_of_separation_J_per_m2": "The energy to part the interface into two relaxed slabs, with the film still strained.", "shortest_distance_across_A": "The shortest distance between an atom of the substrate and one of the film.", "interface_dipole_eV": "How far joining raises the film's levels against the substrate's, from where a common vacuum level puts them."}, "search": ["the learned potential PET-MAD, with D3's dispersion, relaxed 32 placings, and has a work of separation of 0.24 J/m² for this one", "BN ends, before relaxing and in one cell of its face, in BN, BN at 3.2 Å", "YI₃ ends, before relaxing and in one cell of its face, in I₃, Y₂ at 1.8 Å"], "other_endings": [], "bonding": "shortest distance across 3.81 Å (I–B, the film's atom first); contacts within 1.17 times their covalent radii and 0.7 Å of both atoms' shortest: none", "structure": {"cell_A": [[7.507, 0.0, 0.0], [-3.753, 6.501, 0.0], [0.0, 0.0, 51.2]], "symbols": "B N B N B N B N B N B N B N B N B N B N B N B N B N B N B N B N B N B N B N B N B N B N B N B N B N B N B N B N B N B N B N B N B N B N B N B N B N B N B N B N B N B N B N B N B N B N B N B N B N B N B N B N B N B N I I I Y Y I I I I I I Y Y I I I I I I Y Y I I I", "substrate_atoms": 108, "positions_from_the_learned_potential_A": [[0.02, 1.44, 6.82], [1.27, 0.72, 6.82], [1.24, 0.71, 10.14], [-0.01, 1.44, 10.14], [0.0, 1.44, 13.51], [1.25, 0.72, 13.51], [1.25, 0.72, 16.74], [0.0, 1.44, 16.74], [0.0, 1.45, 20.11], [1.26, 0.73, 20.1], [1.24, 0.73, 23.43], [-0.01, 1.45, 23.43], [-1.23, 3.61, 6.82], [0.02, 2.89, 6.82], [-0.01, 2.88, 10.14], [-1.26, 3.6, 10.14], [-1.25, 3.61, 13.51], [0.0, 2.89, 13.51], [0.0, 2.89, 16.74], [-1.25, 3.61, 16.74], [-1.25, 3.62, 20.11], [0.0, 2.89, 20.1], [-0.01, 2.9, 23.43], [-1.26, 3.62, 23.43], [-2.49, 5.78, 6.82], [-1.23, 5.06, 6.82], [-1.26, 5.05, 10.14], [-2.51, 5.77, 10.14], [-2.5, 5.78, 13.51], [-1.25, 5.06, 13.51], [-1.25, 5.06, 16.74], [-2.5, 5.78, 16.74], [-2.5, 5.78, 20.11], [-1.25, 5.06, 20.1], [-1.26, 5.06, 23.43], [-2.51, 5.79, 23.42], [2.52, 1.44, 6.82], [3.77, 0.72, 6.82], [3.74, 0.71, 10.14], [2.49, 1.44, 10.14], [2.5, 1.44, 13.51], [3.75, 0.72, 13.51], [3.75, 0.72, 16.74], [2.5, 1.44, 16.74], [2.51, 1.45, 20.11], [3.76, 0.73, 20.1], [3.74, 0.73, 23.44], [2.49, 1.45, 23.44], [1.27, 3.61, 6.82], [2.52, 2.89, 6.82], [2.49, 2.88, 10.14], [1.24, 3.6, 10.14], [1.25, 3.61, 13.51], [2.5, 2.89, 13.51], [2.5, 2.89, 16.74], [1.25, 3.61, 16.74], [1.26, 3.62, 20.11], [2.51, 2.89, 20.1], [2.49, 2.9, 23.44], [1.24, 3.62, 23.43], [0.02, 5.78, 6.82], [1.27, 5.06, 6.82], [1.24, 5.05, 10.14], [-0.01, 5.77, 10.14], [0.0, 5.78, 13.51], [1.25, 5.06, 13.51], [1.25, 5.06, 16.74], [0.0, 5.78, 16.74], [0.0, 5.78, 20.11], [1.26, 5.06, 20.1], [1.24, 5.06, 23.43], [-0.01, 5.79, 23.43], [5.02, 1.44, 6.82], [6.27, 0.72, 6.82], [6.25, 0.71, 10.14], [4.99, 1.44, 10.14], [5.0, 1.44, 13.51], [6.26, 0.72, 13.51], [6.26, 0.72, 16.74], [5.0, 1.44, 16.74], [5.01, 1.45, 20.11], [6.26, 0.73, 20.1], [6.24, 0.73, 23.43], [4.99, 1.45, 23.44], [3.77, 3.61, 6.82], [5.02, 2.89, 6.82], [5.0, 2.88, 10.14], [3.74, 3.6, 10.14], [3.75, 3.61, 13.51], [5.0, 2.89, 13.51], [5.0, 2.89, 16.74], [3.75, 3.61, 16.74], [3.76, 3.62, 20.11], [5.01, 2.89, 20.1], [4.99, 2.9, 23.44], [3.74, 3.62, 23.43], [2.52, 5.78, 6.82], [3.77, 5.06, 6.82], [3.74, 5.05, 10.14], [2.49, 5.77, 10.14], [2.5, 5.78, 13.51], [3.75, 5.06, 13.51], [3.75, 5.06, 16.74], [2.5, 5.78, 16.74], [2.51, 5.78, 20.11], [3.76, 5.06, 20.1], [3.74, 5.06, 23.42], [2.49, 5.79, 23.42], [6.16, 2.23, 44.38], [-1.23, 6.5, 44.38], [2.41, 4.26, 44.38], [-0.06, 4.33, 42.63], [3.69, 2.16, 42.62], [4.99, 4.26, 40.87], [1.12, 6.49, 40.88], [1.23, 2.22, 40.87], [2.4, 0.06, 37.42], [2.53, 4.33, 37.43], [6.17, 2.09, 37.42], [3.7, 2.16, 35.67], [3.7, 6.5, 35.66], [1.24, 2.1, 33.91], [4.87, 4.33, 33.91], [4.98, 0.06, 33.91], [2.41, 4.4, 30.46], [-1.22, 2.16, 30.46], [-1.34, 6.43, 30.46], [3.7, 6.5, 28.72], [-0.05, 4.34, 28.72], [1.24, 6.43, 26.96], [1.12, 2.16, 26.97], [-2.52, 4.39, 26.96]], "relaxed_positions_A": [[0.02, 1.44, 6.82], [1.27, 0.72, 6.82], [1.24, 0.71, 10.14], [-0.01, 1.44, 10.14], [0.0, 1.44, 13.51], [1.25, 0.72, 13.51], [1.25, 0.72, 16.74], [0.0, 1.44, 16.74], [0.0, 1.45, 20.09], [1.25, 0.73, 20.09], [1.24, 0.73, 23.4], [-0.01, 1.46, 23.39], [-1.23, 3.61, 6.82], [0.02, 2.89, 6.82], [-0.01, 2.88, 10.14], [-1.26, 3.6, 10.14], [-1.25, 3.61, 13.51], [0.0, 2.89, 13.51], [0.0, 2.89, 16.74], [-1.25, 3.61, 16.74], [-1.25, 3.62, 20.09], [0.0, 2.9, 20.09], [-0.01, 2.9, 23.4], [-1.26, 3.62, 23.41], [-2.49, 5.78, 6.82], [-1.23, 5.06, 6.82], [-1.26, 5.05, 10.14], [-2.51, 5.77, 10.14], [-2.5, 5.78, 13.51], [-1.25, 5.06, 13.51], [-1.25, 5.06, 16.74], [-2.5, 5.78, 16.74], [-2.5, 5.78, 20.09], [-1.25, 5.06, 20.09], [-1.26, 5.07, 23.41], [-2.51, 5.79, 23.41], [2.52, 1.44, 6.82], [3.77, 0.72, 6.82], [3.74, 0.71, 10.14], [2.49, 1.44, 10.14], [2.5, 1.44, 13.51], [3.75, 0.72, 13.51], [3.75, 0.72, 16.74], [2.5, 1.44, 16.74], [2.51, 1.45, 20.09], [3.76, 0.73, 20.09], [3.75, 0.73, 23.41], [2.49, 1.45, 23.41], [1.27, 3.61, 6.82], [2.52, 2.89, 6.82], [2.49, 2.88, 10.14], [1.24, 3.6, 10.14], [1.25, 3.61, 13.51], [2.5, 2.89, 13.51], [2.5, 2.89, 16.74], [1.25, 3.61, 16.74], [1.26, 3.62, 20.09], [2.51, 2.89, 20.09], [2.49, 2.9, 23.41], [1.24, 3.62, 23.4], [0.02, 5.78, 6.82], [1.27, 5.06, 6.82], [1.24, 5.05, 10.14], [-0.01, 5.77, 10.14], [0.0, 5.78, 13.51], [1.25, 5.06, 13.51], [1.25, 5.06, 16.74], [0.0, 5.78, 16.74], [0.0, 5.78, 20.09], [1.25, 5.06, 20.09], [1.24, 5.07, 23.4], [-0.01, 5.79, 23.41], [5.02, 1.44, 6.82], [6.27, 0.72, 6.82], [6.25, 0.71, 10.14], [4.99, 1.44, 10.14], [5.0, 1.44, 13.51], [6.26, 0.72, 13.51], [6.26, 0.72, 16.74], [5.0, 1.44, 16.74], [5.01, 1.45, 20.09], [6.26, 0.73, 20.09], [6.25, 0.73, 23.39], [5.0, 1.45, 23.4], [3.77, 3.61, 6.82], [5.02, 2.89, 6.82], [5.0, 2.88, 10.14], [3.74, 3.6, 10.14], [3.75, 3.61, 13.51], [5.0, 2.89, 13.51], [5.0, 2.89, 16.74], [3.75, 3.61, 16.74], [3.76, 3.62, 20.09], [5.01, 2.89, 20.09], [5.0, 2.9, 23.4], [3.75, 3.62, 23.41], [2.52, 5.78, 6.82], [3.77, 5.06, 6.82], [3.74, 5.05, 10.14], [2.49, 5.77, 10.14], [2.5, 5.78, 13.51], [3.75, 5.06, 13.51], [3.75, 5.06, 16.74], [2.5, 5.78, 16.74], [2.51, 5.78, 20.09], [3.76, 5.06, 20.09], [3.75, 5.07, 23.4], [2.5, 5.79, 23.4], [6.16, 2.23, 44.38], [-1.23, 6.5, 44.38], [2.41, 4.26, 44.38], [-0.06, 4.33, 42.62], [3.69, 2.16, 42.62], [4.99, 4.27, 40.87], [1.12, 6.49, 40.87], [1.23, 2.22, 40.87], [2.4, 0.06, 37.42], [2.53, 4.33, 37.42], [6.17, 2.1, 37.42], [3.7, 2.16, 35.67], [3.7, 6.5, 35.66], [1.24, 2.1, 33.91], [4.87, 4.33, 33.91], [4.99, 0.06, 33.91], [2.41, 4.39, 30.47], [-1.24, 2.17, 30.47], [-1.34, 6.44, 30.47], [3.7, 6.5, 28.72], [-0.05, 4.33, 28.72], [1.23, 6.44, 26.97], [1.12, 2.16, 26.96], [-2.52, 4.4, 26.97]], "largest_force_eV_per_A": 0.072}, "run_times": ["structure search with the learned potential PET-MAD and D3 (132 atoms): 386 s on 16 vCPUs (Intel Xeon).", "r²SCAN+rVV10 potentials and edges of a bulk crystal in our DFT code, 2 runs (4 to 8 atoms): 3 to 7 s each on 16 vCPUs (AMD EPYC).", "HSE06 band edges of a bulk crystal in our DFT code, 2 runs (4 to 8 atoms): 4 to 19 s each on 16 vCPUs (AMD EPYC, Intel Xeon).", "r²SCAN+rVV10 relaxation of a slab in our DFT code, 3 runs (24 to 132 atoms): 35 to 257 s each on 16 vCPUs (Intel Xeon).", "r²SCAN+rVV10 single point of a slab in our DFT code, 3 runs (24 to 132 atoms): 35 to 133 s each on 16 vCPUs (Intel Xeon)."]}